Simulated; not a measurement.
{"reaction": "InH2F + BH3 → InH3 + BH2F", "what": "Exchange of ligands in the gas: F on In changes places with H on the B of BH3.", "about": "One reaction of two uncharged molecules in the gas. The first is a precursor for atomic layer or chemical vapour deposition, a fragment of one or the product of its earlier exchanges, and the other a co-reactant, etchant, by-product or radical that it may meet. Such reactions run where doses overlap, and are only analogues of those on a surface. The reaction was listed by rule, so the same pair may react faster in another way, and its molecules may never have been made. Each is taken as a monomer, though some, such as BH3 and many of Al's, dimerise. Formulas show which atoms are joined, and no multiple bonds.", "method": {"program": "PySCF 2.15.1, in Gaussian basis sets with density fitting. Elements beyond Kr have scalar-relativistic core potentials, and lighter ones no relativity.", "search": "The learned potential OrbMol-v2 searched each molecule's shapes, conformers and spins. It sought the path from random guesses with the bonds half made, and by drawing the free molecules together, and followed each saddle down on both sides. Isomers of one complex are taken to interconvert freely.", "structures": "The lowest few forms of each molecule and the lowest path's saddles were relaxed in ωB97X-D3(BJ), in def2-TZVP with def2-SVP on C and H. So were that path's intermediates, and the reactants' complex and the deepest one where the potential binds them by over 34 kJ/mol, in one whole spin. That functional also gave the harmonic vibrations (by finite differences), the dipoles, the Mayer bond orders and the Hirshfeld charges, whose free atoms are spherical, spin-restricted Hartree–Fock ones.", "energies": "Single points on those structures in def2-TZVPD, with no counterpoise correction. ωB97M-V is the main method, and each molecule has the spin that is lowest in it. Open shells are unrestricted, and so is a singlet saddle, pair's complex or molecule with a partly filled d shell, where ωB97X-D3(BJ) finds that lower. Those states were tested for stability only in that functional, from which the others start. The d⁰ molecules of Cr, Ru and Os were tested too, unless a doubt says otherwise, but are taken as open shells only where all four functionals prefer that by 8 kJ/mol or more, since exact exchange favours it. Other singlet molecules are restricted and untested. r²SCAN has no exact exchange, and usually puts barriers too low. Spin–orbit coupling is left out, but for the levels of free O, OH and halogen atoms, which are from separate first-order PBE0 runs in our DFT code.", "CCSD(T)": "On restricted Hartree–Fock orbitals with a frozen core, in def2-TZVPP, plus MP2's change on going to def2-QZVPP. It isn't extrapolated to a complete basis. Transition metals' outer s and p shells, and the d shells of Ga to Br and In to I, are correlated in these valence bases with no counterpoise correction, which overbinds their saddles and complexes (by up to 26 kJ/mol, or 39%, in a few tests in MP2).", "thermal_terms": "Ideal gases at 1 bar, of rigid rotors with unscaled harmonic vibrations, each in one conformer. The entropy of modes under about 100 cm⁻¹ is damped by Grimme's formula. All the methods share these terms.", "rates": "Transition-state theory from the free reactants over each saddle, with Eckart's tunnelling. That is in series with their meeting, as hard spheres 5 Å across, and with the products' parting, by detailed balance with such a meeting (or for a single product, with its falling apart at kT/h). They're forward rates, in the limit of high pressure, with any complex in a steady state. An error of 10 kJ/mol changes one eightfold at 300 °C. The shared entropies' error can be tenfold too, and isn't in the spread."}, "known_errors": ["Against measurements on small molecules, ωB97M-V missed three of our five marks. Its reaction enthalpies are off by 7 kJ/mol on average (8%) in 27 cases with no transition metal, which passed, and by 20 (24%) in 14 with one, which missed. Its 16 rates of abstraction are off threefold on average, which passed. Its 12 other rates are off twentyfold, and their changes between like cases by 106%, which missed. The worst are its only two of transition metals: Ti(NMe2)4 with NH3 is ten million times too slow, for no known reason, and Fe(CO)4 with H2, which changes spin, 20,000 times too fast. Its 20 activation energies are off by 7 kJ/mol (42%), which missed. In that order CCSD(T), which lacks that Ti case, is off by 6%, 16%, elevenfold, eightfold and 21%. Four more cases have no calculated rate. Nearly all the rates are of silanes and germanes, and none is of Mo, W, Ru, Rh or Ir, nor of an exchange between centres, a silylation, an addition to an oxo or a transfer of O.", "In 47 random cases with a rate, most of them small, a separate search from other random starts gave one over ten times higher in 1 (2%), by 300,000 times, and over ten times lower in 2.", "DFT refines only the potential's lowest saddle for a stage, unless that fails. "], "molecules": {"InH2F": {"spin": "singlet", "reacting_bonds": ["In–F 1.96 Å, order 0.80"], "charges_e": ["In +0.63"], "dipole_D": 3.07, "symmetry_number": 2}, "BH3": {"spin": "singlet", "reacting_bonds": ["B–H 1.20 Å, order 0.98"], "charges_e": ["B +0.18"], "dipole_D": 0.0, "symmetry_number": 6}, "InH3": {"spin": "singlet", "reacting_bonds": ["In–H 1.72 Å, order 0.96"], "charges_e": ["In +0.45"], "dipole_D": 0.0, "symmetry_number": 6}, "BH2F": {"spin": "singlet", "reacting_bonds": ["B–F 1.32 Å, order 1.21"], "charges_e": ["B +0.26"], "dipole_D": 0.79, "symmetry_number": 2}}, "reaction_enthalpy_at_298_K_kJ_mol": {"ωB97M-V": -73.8, "PW6B95-D3(BJ)": -74.2, "PBE0-D3(BJ)": -75.1, "r²SCAN-D4": -69.5, "CCSD(T)": -69.7, "range": "5.6 kJ/mol, 8% of their mean size", "signs": "agree"}, "of_which_zero_point_kJ_mol": -0.9, "reaction_entropy_at_298_K_J_mol_K": -1.7, "ωB97M-V_reaction_free_energy_at_1_bar_kJ_mol": {"100 °C": -73.1, "200 °C": -72.8, "300 °C": -72.4, "400 °C": -71.9}, "paths": [{"whole_spin": "singlet", "tries": 64, "path": "The lowest found. A lower one may exist.", "stages": [{"no_barrier": "On the potential the free reactants can fall together into the products' complex with no barrier. ωB97X-D3(BJ) single points at 22 places on that approach, from +0 to -142 kJ/mol over those molecules in their lowest spins, show none over 4 kJ/mol, though one between two of them wouldn't show, and that functional and basis tend to bind more than ωB97M-V does."}], "lowest_complexes_found": [{"what": "the products' complex", "enthalpy_over_the_free_reactants_at_298_K_kJ_mol": {"ωB97M-V": -126.1, "PW6B95-D3(BJ)": -134.0, "PBE0-D3(BJ)": -136.0, "r²SCAN-D4": -137.7, "range": "11.6 kJ/mol, 9% of their mean size", "signs": "agree"}, "entropy_at_298_K_J_mol_K": -139.2, "parting": ["In–F 2.19 Å, order 0.30", "B–H 1.33 Å, order 0.61"], "forming": ["In–H 1.93 Å, order 0.36", "B–F 1.51 Å, order 0.69"], "other_bonds_between_the_two": ["In–B 2.58 Å, order 0.18"], "charge_on_the_first_reactants_atoms_e": 0.21}, {"what": "the reactants' complex", "enthalpy_over_the_free_reactants_at_298_K_kJ_mol": {"ωB97M-V": -108.2, "PW6B95-D3(BJ)": -118.6, "PBE0-D3(BJ)": -126.0, "r²SCAN-D4": -126.0, "range": "17.8 kJ/mol, 15% of their mean size", "signs": "agree"}, "entropy_at_298_K_J_mol_K": -133.5, "parting": ["In–F 1.95 Å, order 0.84", "B–H 1.29 Å, order 0.61"], "forming": ["In–H 1.96 Å, order 0.34", "B–F 3.54 Å, order 0.00"], "other_bonds_between_the_two": ["In–B 2.33 Å, order 0.39", "H–B 1.29 Å, order 0.61"], "charge_on_the_first_reactants_atoms_e": 0.23}]}], "rates": {"no_saddle": "The methods enter only by the reaction's free energy, so their agreement says nothing of the rate's error.", "°C": [100, 200, 300, 400], "log10_rate_constant_cm3_per_molecule_and_s": {"hard spheres": [-9.2, -9.2, -9.1, -9.1]}, "ωB97M-V_log10_chance_per_collision": [0.0, 0.0, 0.0, 0.0], "ωB97M-V_limited_at_300_°C_by": "the reactants' meeting, so this is only a ceiling, and the need to line up can make the real rate far lower"}, "run_times": ["search over shapes, conformers and spins, with the learned potential OrbMol-v2, 4 runs (4 atoms): 10 to 14 s each on 4 vCPUs (AMD EPYC).", "ωB97X-D3(BJ) relaxations and vibrations, and single points in four functionals, in PySCF, 4 runs (4 atoms): 14 to 34 s each on 4 vCPUs (AMD EPYC).", "search for a reaction's path, with the learned potential OrbMol-v2 (8 atoms): 123 s on 16 vCPUs (AMD EPYC).", "ωB97X-D3(BJ) single points along a path, in PySCF (8 atoms): 125 s on 4 vCPUs (AMD EPYC).", "ωB97X-D3(BJ) relaxation of a complex, its vibrations, and single points in four functionals, in PySCF, 2 runs (8 atoms): 197 to 209 s each on 4 vCPUs (AMD EPYC).", "CCSD(T) in a triple-zeta basis, and MP2 in that and a quadruple-zeta one, in PySCF, 4 runs (4 atoms): 5 to 30 s each on 4 vCPUs (AMD EPYC)."]}